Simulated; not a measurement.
{"material": "Fd-3m LaRu₂(111) on R-3c Al₂O₃(0001)", "family": "metals on semiconductors and insulators", "design": {"substrate": "Al2O3", "film": "LaRu2", "fit": 1}, "method": "One abrupt interface between two stoichiometric slabs in vacuum, at 0 K, with the film strained to the substrate. Indices are on the axes of each space group's standard setting. Each crystal was relaxed beforehand in r²SCAN+rVV10 in VASP. The learned potential PET-MAD ranked its faces and endings, and with D3 chose the arrangement, and but for magnetic metals and some other magnets set the film's thinning and inner displacements and each slab's far face, which DFT holds as they are. r²SCAN+rVV10 in our DFT code (PAW, 480 eV, dipole correction) relaxed up to 6 Å on each side of the interface, and the same atoms of each slab alone, for up to three pairs of endings. The values are those of the pair with the highest work of separation less the cost of its two cuts, which is the potential's less what the bare slabs gain in DFT. Band edges are those of the unstrained bulk crystals in HSE06, plus any spin–orbit shift from r²SCAN in VASP, lined up by the atoms' potentials in each slab's middle, and followed to the interface along any field there.", "check_against_measurements": {"summary": "The barriers were compared with published measurements on 249 pairs, whatever face was measured and with a pair's two barriers related by its measured gap, and were 0.45 eV off for electrons and 0.53 for holes (root mean square), with the largest misses on wide gaps. Their differences between two substrates under one metal beat predicting none, though for electrons only narrowly without the gaps of over 5 eV, but those between two metals on one substrate didn't: they were 0.44 eV off against 0.38, though 70% of those measured at 0.2 eV or more had the right sign. The works were compared with those of 62 pairs, mostly from liquid drops on ceramics or glass and then raised by 28% (the median by which the solid metals' calculated surface energies exceed their liquids' measured surface tensions), and were 0.76 J/m² too high on average, most of all on nitrides, SiC and diamond, and their differences were worse than predicting none (1.04 against 0.54 J/m²). The dipole is unchecked. Where two metals' barriers were calculated to differ by 0.65 eV or more, the measured difference was typically a third of that, so a ranking of metals is the calculation's, and may not hold in real contacts. The 25 electron barriers that were calculated at 0.6 eV or less, with 1.5 eV or more for holes, were 0.5 eV too low on average. About a fifth of the library was added after this comparison: most of its magnets, ordered alloys and semimetals, every crystal of over 24 atoms, and those with Pr, Nd or a noble gas. Eleven electron barriers with those metals, seven of them Cr's, were then 0.77 eV off, or 0.43 without Cr on BN, which was 2.2 eV too low. Three more were stopped unfinished.", "properties": {"electron barrier": {"bar": "missed, with an error in a change of substrate of 0.63 eV, against a bar of 0.40 and 1.31 for predicting no change", "least_change_taken_as_resolved": "0.65 eV"}, "hole barrier": {"bar": "missed, with an error in a change of substrate of 0.80 eV, against a bar of 0.40 and 1.71 for predicting no change", "least_change_taken_as_resolved": "0.8 eV"}}, "failed": {"a barrier's change between two metals on one substrate": "an error of 0.44 eV, against a bar of 0.40 and 0.38 for predicting no change", "work of separation": "an error in a change of 1.04 J/m², against a bar of 0.45 and 0.54 for predicting no change"}}, "known_limit": "Against measurements of liquid metals on crystals with a gap, this method's works of separation did worse than predicting no change. They are those of ideal, clean faces, and can be many times the measured ones, above all on diamond, SiC and nitrides. Our DFT code often warns that a k-mesh, which is shifted off Γ, lacks the crystal's symmetry. For 107 bulk crystals with that warning, the HSE06 gaps were within 0.1 eV of VASP's. Its effect on the slabs is untested.", "warnings": ["Nothing tests how far the two crystals would react in time, or whether this interface could be grown. Other faces, endings or oxygen contents can give very different values."], "caution": "Some of these results are doubtful; see the notes after them.", "substrate": {"formula": "Al2O3", "space_group": "R-3c", "lattice_lengths_A": [4.749, 4.749, 12.952], "face": "(0001)", "cells_in_the_ending": 1, "outer_planes_before_relaxing": "Al, O₃ at 0.8 Å, Al at 1.7 Å, Al at 2.2 Å", "on_the_relaxed_bare_face": "each element's outermost atom lies at a depth of 0.0 Å for Al and 0.2 Å for O", "hse06_gap_eV": 8.2, "r2scan_rvv10_gap_without_spin_orbit_coupling_eV": 7.18, "spin_orbit_coupling_included": false, "bare_ionisation_energy_eV": 7.6, "bare_electron_affinity_eV": -0.59}, "film": {"formula": "LaRu2", "space_group": "Fd-3m", "lattice_lengths_A": [7.657, 7.657, 7.657], "face": "(111)", "cells_in_the_ending": 1, "outer_planes_before_relaxing": "La, Ru₃ at 1.7 Å", "on_the_relaxed_bare_face": "each element's outermost atom lies at a depth of 0.0 Å for La and 1.5 Å for Ru", "note": "The lattice lengths are the unstrained crystal's, and the bare levels the strained film's.", "bare_work_function_eV": 2.13}, "fit": "3 cells of LaRu₂(111) on 4 of Al₂O₃(0001), with [11-2] along [1-210], in 78.1 Å² and 214 atoms; the film is strained by +1.3% and +1.3% in the plane and −2.1% along its normal", "values": {"electron_barrier_eV": 3.7, "hole_barrier_eV": 4.5, "work_of_separation_J_per_m2": 1.97, "shortest_distance_across_A": 2.54, "interface_dipole_eV": -0.98}, "standard_errors": {"electron_barrier_eV": 0.43, "hole_barrier_eV": 0.43, "interface_dipole_eV": 0.79, "shortest_distance_across_A": 0.1}, "definitions": {"electron_barrier_eV": "The substrate's conduction edge less the Fermi level.", "hole_barrier_eV": "The Fermi level less the substrate's valence edge.", "work_of_separation_J_per_m2": "The energy to part the interface into two relaxed slabs, with the film still strained.", "shortest_distance_across_A": "The shortest distance between an atom of the substrate and one of the film.", "interface_dipole_eV": "How far joining raises the film's levels against the substrate's, from where a common vacuum level puts them.", "standard_errors": "Rough allowances for tied endings, a field in a slab, charge in r²SCAN's bands or a semimetal's gap on the k-mesh. They aren't statistical, and leave out the method's own error."}, "search": ["the learned potential PET-MAD, with D3's dispersion, relaxed 32 placings of 2 pairs of endings, and has a work of separation of 1.86 J/m² for this one", "Al₂O₃ ends, before relaxing and in one cell of its face, in Al, O₃ at 0.8 Å, Al at 1.7 Å, Al at 2.2 Å", "LaRu₂ ends, before relaxing and in one cell of its face, in La, Ru₃ at 1.7 Å"], "other_endings": ["in the same DFT with LaRu₂ ending in Ru, La at 0.6 Å, Ru₃ at 2.2 Å, which ranks 0.04 J/m² behind: electron barrier 2.84 eV, hole barrier 5.35 eV, dipole +0.60 eV and work of separation 1.97 J/m², with a bare work function of 2.84 eV for LaRu₂ and Ru–O nearest across (its joined cell's furthest atom, of Al, moved 1.61 Å; less sure, for a rearranged joined cell)", "another pair of endings ties with the first, in this ranking or in the potential's alone, so its values could have come first"], "bonding": "shortest distance across 2.54 Å (La–O, the film's atom first); contacts within 1.17 times their covalent radii and 0.7 Å of both atoms' shortest: La–O 11.5 per nm² at 2.54–2.64 Å, Ru–Al 3.8 per nm² at 2.66–2.69 Å, La–Al 10.2 per nm² at 2.88–3.12 Å", "structure": {"cell_A": [[9.498, 0.0, 0.0], [-4.749, 8.226, 0.0], [0.0, 0.0, 43.2]], "symbols": "Al O O O Al Al O O O Al Al O O O Al Al O O O Al Al O O O Al Al O O O Al Al O O O Al Al O O O Al Al O O O Al Al O O O Al Al O O O Al Al O O O Al Al O O O Al Al O O O Al Al O O O Al Al O O O Al Al O O O Al Al O O O Al Al O O O Al Al O O O Al Al O O O Al Al O O O Al Al O O O Al Al O O O Al Al O O O Al Al O O O Al Al O O O Al Al O O O Al Al O O O Al Al O O O Al Al O O O Al Al O O O Al Ru La Ru Ru Ru La Ru La Ru Ru Ru La Ru La Ru Ru Ru La Ru La Ru Ru Ru La Ru La Ru Ru Ru La Ru La Ru Ru Ru La Ru La Ru Ru Ru La Ru La Ru Ru Ru La Ru La Ru Ru Ru La", "substrate_atoms": 160, "positions_from_the_learned_potential_A": [[0.0, 2.74, 6.87], [0.8, 1.27, 7.07], [0.87, 4.17, 7.07], [3.07, 2.78, 7.06], [2.37, 1.37, 7.95], [7.12, 4.11, 8.21], [1.64, 0.09, 9.21], [3.85, 1.37, 9.21], [1.63, 2.65, 9.21], [0.0, 2.74, 10.09], [2.37, 1.37, 10.54], [0.73, 4.0, 11.39], [-1.45, 2.74, 11.39], [0.73, 1.48, 11.39], [2.37, 4.11, 12.23], [0.0, 2.74, 12.71], [1.65, 2.85, 13.55], [-0.92, 4.11, 13.55], [4.02, 1.26, 13.55], [2.37, 1.37, 14.39], [0.0, 0.0, 14.87], [3.1, 2.63, 15.71], [0.92, 1.37, 15.71], [3.1, 0.11, 15.71], [-0.0, 2.74, 16.54], [2.37, 1.37, 17.03], [-0.73, 1.48, 17.87], [1.45, 2.74, 17.87], [-0.73, 4.0, 17.87], [2.36, 4.08, 18.72], [-0.02, 2.74, 19.22], [0.73, 1.24, 20.04], [0.91, 4.11, 20.06], [3.08, 2.86, 20.03], [2.38, 1.37, 20.98], [0.05, 0.01, 21.39], [1.65, 0.07, 22.23], [3.87, 1.39, 22.22], [1.62, 2.66, 22.22], [-0.02, 2.73, 22.94], [-2.37, 6.86, 6.87], [-1.57, 5.38, 7.07], [3.25, 0.06, 7.07], [0.7, 6.89, 7.06], [0.0, 5.48, 7.95], [4.75, 8.23, 8.21], [-0.74, 4.2, 9.21], [1.48, 5.48, 9.21], [-0.74, 6.76, 9.21], [-2.37, 6.85, 10.09], [-0.0, 5.48, 10.54], [-1.65, 8.11, 11.39], [-3.83, 6.85, 11.39], [-1.65, 5.6, 11.39], [-0.0, 8.23, 12.23], [-2.37, 6.85, 12.71], [-0.73, 6.97, 13.55], [-3.29, 8.23, 13.55], [1.65, 5.37, 13.55], [-0.0, 5.48, 14.39], [-2.37, 4.11, 14.87], [0.73, 6.74, 15.71], [-1.45, 5.48, 15.71], [0.73, 4.22, 15.71], [-2.37, 6.85, 16.54], [0.0, 5.48, 17.03], [-3.1, 5.6, 17.87], [-0.92, 6.85, 17.87], [-3.1, 8.11, 17.87], [4.73, 0.03, 18.73], [-2.37, 6.84, 19.21], [-1.61, 5.36, 20.03], [3.31, 0.01, 20.03], [0.85, 6.92, 20.1], [-0.04, 5.45, 21.12], [7.12, 4.11, 21.23], [-0.84, 4.15, 22.23], [1.55, 5.49, 22.16], [-0.73, 6.82, 22.16], [-2.32, 6.83, 22.94], [4.75, 2.74, 6.87], [5.55, 1.27, 7.07], [5.62, 4.17, 7.07], [7.82, 2.78, 7.06], [7.12, 1.37, 7.95], [2.37, 4.11, 8.21], [6.39, 0.09, 9.21], [8.6, 1.37, 9.21], [6.38, 2.65, 9.21], [4.75, 2.74, 10.09], [7.12, 1.37, 10.54], [5.48, 4.0, 11.39], [3.29, 2.74, 11.39], [5.48, 1.48, 11.39], [7.12, 4.11, 12.23], [4.75, 2.74, 12.71], [6.4, 2.85, 13.55], [3.83, 4.11, 13.55], [8.77, 1.26, 13.55], [7.12, 1.37, 14.39], [4.75, 0.0, 14.87], [7.85, 2.63, 15.71], [5.67, 1.37, 15.71], [7.85, 0.11, 15.71], [4.75, 2.74, 16.54], [7.12, 1.37, 17.03], [4.02, 1.48, 17.87], [6.2, 2.74, 17.87], [4.02, 4.0, 17.87], [7.12, 4.11, 18.68], [4.76, 2.76, 19.22], [5.48, 1.27, 20.07], [5.65, 4.15, 20.03], [7.82, 2.82, 20.04], [7.11, 1.42, 21.14], [4.72, 0.04, 21.38], [6.36, 0.02, 22.17], [8.66, 1.36, 22.18], [6.38, 2.76, 22.24], [4.73, 2.79, 22.93], [2.38, 6.86, 6.87], [3.18, 5.38, 7.07], [8.0, 0.06, 7.07], [5.45, 6.89, 7.06], [4.75, 5.48, 7.95], [0.0, 8.23, 8.21], [4.01, 4.2, 9.21], [6.23, 5.48, 9.21], [4.01, 6.76, 9.21], [2.37, 6.85, 10.09], [4.75, 5.48, 10.54], [3.1, 8.11, 11.39], [0.92, 6.85, 11.39], [3.1, 5.6, 11.39], [4.75, 8.23, 12.23], [2.37, 6.85, 12.71], [4.02, 6.97, 13.55], [1.45, 8.23, 13.55], [6.4, 5.37, 13.55], [4.75, 5.48, 14.39], [2.37, 4.11, 14.87], [5.48, 6.74, 15.71], [3.29, 5.48, 15.71], [5.48, 4.22, 15.71], [2.37, 6.85, 16.54], [4.75, 5.48, 17.03], [1.65, 5.6, 17.87], [3.83, 6.85, 17.87], [1.65, 8.11, 17.87], [-4.71, 8.22, 18.73], [2.37, 6.86, 18.99], [3.08, 5.5, 20.09], [3.2, 8.15, 20.1], [-4.01, 6.96, 20.07], [4.8, 5.47, 21.13], [2.36, 4.06, 21.37], [3.96, 4.18, 22.16], [6.32, 5.43, 22.24], [3.96, 6.82, 22.17], [2.38, 6.87, 21.33], [-3.72, 7.36, 36.31], [-0.56, 1.88, 36.33], [-2.87, 5.89, 34.61], [4.07, 7.36, 34.61], [1.87, 0.62, 34.61], [-0.55, 1.88, 32.94], [2.61, 1.88, 32.25], [-3.72, 7.37, 31.88], [-1.35, 3.26, 30.2], [1.02, 1.88, 30.19], [8.15, 0.52, 30.19], [-3.66, 7.4, 28.61], [-0.56, 1.93, 27.93], [2.51, 1.87, 27.54], [0.01, 0.26, 25.87], [-2.1, 6.99, 25.62], [5.06, 6.0, 25.99], [7.11, 4.08, 24.36], [5.77, 1.88, 36.31], [4.19, 4.62, 36.33], [6.63, 0.4, 34.61], [4.07, 1.88, 34.61], [6.62, 3.36, 34.61], [4.19, 4.63, 32.94], [-2.14, 4.62, 32.25], [5.78, 1.88, 31.88], [3.4, 6.0, 30.2], [5.77, 4.62, 30.19], [3.4, 3.26, 30.19], [5.75, 1.96, 28.6], [4.22, 4.72, 27.95], [-2.08, 4.57, 27.56], [4.68, 3.07, 25.59], [7.38, 1.51, 25.9], [5.04, 0.58, 25.98], [2.31, 6.69, 24.22], [1.02, 4.62, 36.31], [-0.56, 7.36, 36.33], [1.88, 3.14, 34.61], [-0.68, 4.62, 34.61], [1.87, 6.1, 34.61], [-0.55, 7.37, 32.94], [2.61, 7.37, 32.25], [1.03, 4.63, 31.88], [3.4, 0.52, 30.2], [1.02, 7.36, 30.19], [-1.35, 6.0, 30.19], [1.03, 4.64, 28.69], [-0.48, 7.47, 27.92], [2.59, 7.31, 27.58], [0.06, 5.74, 25.94], [2.53, 4.3, 25.95], [0.22, 3.18, 25.71], [2.35, 1.34, 24.3]], "relaxed_positions_A": [[0.0, 2.74, 6.87], [0.8, 1.27, 7.07], [0.87, 4.17, 7.07], [3.07, 2.78, 7.06], [2.37, 1.37, 7.95], [7.12, 4.11, 8.21], [1.64, 0.09, 9.21], [3.85, 1.37, 9.21], [1.63, 2.65, 9.21], [0.0, 2.74, 10.09], [2.37, 1.37, 10.54], [0.73, 4.0, 11.39], [-1.45, 2.74, 11.39], [0.73, 1.48, 11.39], [2.37, 4.11, 12.23], [0.0, 2.74, 12.71], [1.65, 2.85, 13.55], [-0.92, 4.11, 13.55], [4.02, 1.26, 13.55], [2.37, 1.37, 14.39], [0.0, 0.0, 14.87], [3.1, 2.63, 15.71], [0.92, 1.37, 15.71], [3.1, 0.11, 15.71], [0.0, 2.74, 16.54], [2.37, 1.37, 17.03], [-0.73, 1.48, 17.87], [1.45, 2.74, 17.87], [-0.73, 4.0, 17.87], [2.35, 4.08, 18.74], [-0.02, 2.74, 19.22], [0.73, 1.24, 20.03], [0.9, 4.11, 20.07], [3.08, 2.86, 20.03], [2.37, 1.37, 21.0], [0.05, 0.02, 21.39], [1.64, 0.06, 22.23], [3.86, 1.38, 22.23], [1.61, 2.65, 22.23], [-0.04, 2.73, 22.95], [-2.37, 6.86, 6.87], [-1.57, 5.38, 7.07], [3.25, 0.06, 7.07], [0.7, 6.89, 7.06], [0.0, 5.48, 7.95], [4.75, 8.23, 8.21], [-0.74, 4.2, 9.21], [1.48, 5.48, 9.21], [-0.74, 6.76, 9.21], [-2.37, 6.85, 10.09], [-0.0, 5.48, 10.54], [-1.65, 8.11, 11.39], [-3.83, 6.85, 11.39], [-1.65, 5.6, 11.39], [0.0, 8.23, 12.23], [-2.37, 6.85, 12.71], [-0.73, 6.97, 13.55], [-3.29, 8.23, 13.55], [1.65, 5.37, 13.55], [0.0, 5.48, 14.39], [-2.37, 4.11, 14.87], [0.73, 6.74, 15.71], [-1.45, 5.48, 15.71], [0.73, 4.22, 15.71], [-2.37, 6.85, 16.54], [0.0, 5.48, 17.03], [-3.1, 5.6, 17.87], [-0.92, 6.85, 17.87], [-3.1, 8.11, 17.87], [4.73, 0.03, 18.74], [-2.37, 6.84, 19.22], [-1.61, 5.37, 20.03], [3.31, 0.01, 20.03], [0.85, 6.92, 20.1], [-0.04, 5.45, 21.14], [7.12, 4.11, 21.24], [-0.84, 4.15, 22.24], [1.55, 5.49, 22.17], [-0.74, 6.82, 22.15], [-2.32, 6.83, 22.94], [4.75, 2.74, 6.87], [5.55, 1.27, 7.07], [5.62, 4.17, 7.07], [7.82, 2.78, 7.06], [7.12, 1.37, 7.95], [2.37, 4.11, 8.21], [6.39, 0.09, 9.21], [8.6, 1.37, 9.21], [6.38, 2.65, 9.21], [4.75, 2.74, 10.09], [7.12, 1.37, 10.54], [5.48, 4.0, 11.39], [3.29, 2.74, 11.39], [5.48, 1.48, 11.39], [7.12, 4.11, 12.23], [4.75, 2.74, 12.71], [6.4, 2.85, 13.55], [3.83, 4.11, 13.55], [8.77, 1.26, 13.55], [7.12, 1.37, 14.39], [4.75, 0.0, 14.87], [7.85, 2.63, 15.71], [5.67, 1.37, 15.71], [7.85, 0.11, 15.71], [4.75, 2.74, 16.54], [7.12, 1.37, 17.03], [4.02, 1.48, 17.87], [6.2, 2.74, 17.87], [4.02, 4.0, 17.87], [7.12, 4.11, 18.69], [4.76, 2.75, 19.22], [5.48, 1.27, 20.07], [5.65, 4.15, 20.03], [7.82, 2.82, 20.04], [7.11, 1.43, 21.15], [4.72, 0.04, 21.39], [6.36, 0.03, 22.18], [8.65, 1.35, 22.17], [6.38, 2.76, 22.25], [4.73, 2.78, 22.94], [2.38, 6.86, 6.87], [3.18, 5.38, 7.07], [8.0, 0.06, 7.07], [5.45, 6.89, 7.06], [4.75, 5.48, 7.95], [0.0, 8.23, 8.21], [4.01, 4.2, 9.21], [6.23, 5.48, 9.21], [4.01, 6.76, 9.21], [2.37, 6.85, 10.09], [4.75, 5.48, 10.54], [3.1, 8.11, 11.39], [0.92, 6.85, 11.39], [3.1, 5.6, 11.39], [4.75, 8.23, 12.23], [2.37, 6.85, 12.71], [4.02, 6.97, 13.55], [1.45, 8.23, 13.55], [6.4, 5.37, 13.55], [4.75, 5.48, 14.39], [2.37, 4.11, 14.87], [5.48, 6.74, 15.71], [3.29, 5.48, 15.71], [5.48, 4.22, 15.71], [2.37, 6.85, 16.54], [4.75, 5.48, 17.03], [1.65, 5.6, 17.87], [3.83, 6.85, 17.87], [1.65, 8.11, 17.87], [-4.71, 8.22, 18.74], [2.38, 6.86, 18.99], [3.08, 5.5, 20.1], [3.2, 8.15, 20.1], [-4.01, 6.95, 20.07], [4.8, 5.47, 21.13], [2.36, 4.06, 21.39], [3.97, 4.17, 22.16], [6.32, 5.43, 22.24], [3.96, 6.82, 22.17], [2.37, 6.86, 21.34], [-3.99, 6.97, 36.34], [-0.83, 1.5, 36.35], [-3.14, 5.5, 34.64], [3.8, 6.98, 34.63], [1.6, 0.23, 34.64], [-0.82, 1.5, 32.96], [2.34, 1.5, 32.28], [-3.99, 6.98, 31.91], [-1.62, 2.87, 30.22], [0.75, 1.5, 30.22], [7.88, 0.13, 30.22], [-3.98, 6.95, 28.69], [-0.98, 1.47, 28.05], [2.17, 1.44, 27.53], [-0.01, -0.02, 25.89], [-2.33, 6.84, 25.63], [4.86, 5.73, 25.99], [7.1, 4.12, 24.37], [5.5, 1.49, 36.34], [3.92, 4.24, 36.35], [6.36, 0.02, 34.64], [3.8, 1.49, 34.63], [6.35, 2.97, 34.64], [3.92, 4.24, 32.96], [-2.41, 4.24, 32.28], [5.51, 1.5, 31.91], [3.13, 5.62, 30.22], [5.5, 4.24, 30.22], [3.13, 2.88, 30.22], [5.4, 1.47, 28.69], [3.78, 4.19, 28.04], [-2.53, 4.17, 27.58], [4.64, 2.74, 25.6], [7.3, 1.36, 25.98], [4.89, 0.36, 26.02], [2.46, 6.82, 24.22], [0.75, 4.23, 36.34], [-0.83, 6.98, 36.35], [1.61, 2.76, 34.64], [-0.95, 4.24, 34.63], [1.6, 5.72, 34.64], [-0.82, 6.98, 32.96], [2.34, 6.98, 32.28], [0.76, 4.24, 31.91], [3.13, 0.13, 30.22], [0.75, 6.98, 30.22], [-1.62, 5.62, 30.22], [0.67, 4.21, 28.7], [-0.78, 6.93, 27.72], [2.37, 6.94, 27.62], [0.15, 5.29, 26.02], [2.57, 4.2, 25.99], [-0.05, 2.88, 25.63], [2.34, 1.33, 24.31]], "largest_force_eV_per_A": 0.054}, "notes_on_the_results": {"warnings": ["The joined cell has rearranged, moving an atom of Al in Al₂O₃ by 1.7 Å, and another search could end elsewhere."]}, "run_times": ["structure search with the learned potential PET-MAD and D3 (214 atoms): 618 s on 16 vCPUs (AMD EPYC).", "r²SCAN+rVV10 potentials and edges of a bulk crystal in our DFT code (10 atoms): 8 s on 16 vCPUs (AMD EPYC).", "HSE06 band edges of a bulk crystal in our DFT code (10 atoms): 20 s on 16 vCPUs (Intel Xeon).", "r²SCAN+rVV10 relaxation of a slab in our DFT code (214 atoms): 1,345 s on 16 vCPUs (Intel Xeon).", "r²SCAN+rVV10 single point of a slab in our DFT code, 3 runs (160 to 214 atoms): 413 to 606 s each on 16 vCPUs (Intel Xeon).", "r²SCAN+rVV10 relaxation of a slab in our DFT code, 3 runs (160 to 214 atoms): 83 to 1,640 s each on 16 vCPUs (AMD EPYC, Intel Xeon).", "r²SCAN+rVV10 relaxation of a slab in our DFT code, 2 runs (54 atoms): 242 to 351 s each on 16 vCPUs (Intel Xeon).", "r²SCAN+rVV10 single point of a slab in our DFT code, 2 runs (54 atoms): 326 to 341 s each on 16 vCPUs (Intel Xeon)."]}